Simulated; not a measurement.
{"title": "Ordered monolayers of R–SH (R = 1H,1H,2H,2H-perfluorohexyl) on bare rutile TiO₂(110)", "method": "Plane-wave PAW DFT in VASP 6.6.1, at 0 K with no vibrations. rev-vdW-DF2 relaxed the structures, and r²SCAN+rVV10, optB88-vdW and BEEF-vdW are single points on those. The three vdW-DFs use VASP's recommended PAW datasets at 500 eV, and r²SCAN+rVV10 harder ones at 600 eV. The single points have real-space projectors, a dipole correction and on a metal a finer mesh of k-points than the relaxations. Smearing is Gaussian, of 0.15 eV on a metal and otherwise 0.03, and energies are extrapolated to none. At each density, rigid molecules with extended chains were packed from random starts, the learned potential PET-MAD-S with D3 relaxed and varied the best of those, and DFT relaxed the lowest few. The free molecule is the lowest of up to four conformers, with its chain extended. A second search on the potential began from the lowest arrangements of the heads and their protons that it had found with ethyl tails.", "known_errors": "This kind of calculation missed our marks against measured monolayers, each of which was compared at its measured density, or else at the one with the lowest energy per molecule. For 33 layers the change of work function was off by 0.5 to 0.6 eV (69 to 87%, by the functional), mostly too negative, which is about as poor as guessing one value. Only 8 of those were measured from a clean face, and there rev-vdW-DF2 was off by 0.4 eV (56%). The tilts of 22 were off by 23° (109%), mostly too large. The thicknesses of 13 were off by 18%, and the densities of 18 by 19%, both mostly too small. The energies are unchecked. A second, harder search of 55 random layers found a packing over 0.1 eV lower for 3 of them, by up to 0.3 eV (16%). It moved their changes of work function, which depend strongly on the packing, by about 0.14 eV (12%) on average, and by up to 1.6 eV. Finer k-points moved 16 layers' energies by at most 0.02 eV (0.3% on average). The layer is a perfect crystal with at most three molecules in its cell, on a flat face. So small a cell can space the heads unevenly, which overstates a layer's crowding. A real layer has disordered chains, domains and pinholes, and may rebuild the face, as thiolates do on Cu, Ag and Au by binding adatoms. The search started from the stated form of the head, with acidic protons free to move, so another form may be lower. No barrier to forming the layer, or to its falling apart, was calculated. The energies leave out the entropy that a gas loses on binding, and any solvent, so they don't by themselves say which density forms. ", "face": {"name": "bare rutile TiO₂(110)", "made": "The slab was cut from the bulk crystal, with 3 trilayers, of which the lowest is held. Its back has split water, which stands in for the crystal below. It keeps the lattice constants of r²SCAN+rVV10, and was relaxed again in each layer's own cell.", "caveat": "Binding on this face swings with the number of layers. On the bare slab, split water is bound about 0.1 eV (8%) more strongly than the mean for six and seven layers, and NH₃ within 2% of it. The slab's highest filled level lies in its lower half, about 0.3 eV inside the upper half's gap."}, "molecule": {"formula": "C₆H₅F₉S", "smiles": "SCCC(F)(F)C(F)(F)C(F)(F)C(F)(F)F", "R": "1H,1H,2H,2H-perfluorohexyl"}, "equation": "R–SH → RS* + H*", "notation": "* marks what is on the face, and a negative energy is downhill from the clean face and the gas. The H* is on one of the face's anions. A tilt is from the face's normal, and the thickness runs from the clean face's highest atom to each molecule's highest, both other than H, and is averaged over the cell's molecules. The change of work function is that of the vacuum level over the face, against that under the slab. It leaves out band bending.", "layers": [{"molecules_per_nm²": 3.49, "area_per_molecule_Å²": 28.7, "molecules_in_the_cell": 2, "k_points": "2×3", "energy_of_the_equation_per_molecule_eV": {"rev-vdW-DF2": -1.31, "r²SCAN+rVV10": -1.49, "optB88-vdW": -1.63, "BEEF-vdW": -1.0}, "energy_per_area_in_rev-vdW-DF2_eV_per_nm²": -4.6, "change_of_work_function_eV": {"rev-vdW-DF2": 0.14, "r²SCAN+rVV10": 0.16, "optB88-vdW": 0.14, "BEEF-vdW": 0.22}, "tilt_of_each_tail_degrees": [11, 24], "thickness_Å": 8.7, "gauche_bonds_within_the_cell's_tails": 1, "each_molecule's_bonds_to_the_face_Å": ["S–Ti 2.77", "S–Ti 2.41"], "packings_relaxed_with_the_potential": 454, "DFT's_other_packings_above_it_eV_per_molecule": [0.2, 0.22], "notes_on_the_results": {"doubts": ["Protons moved as it relaxed. In each cell the molecules have given 1 to the face, where by the equation they give 2. The values are of the relaxed structure."]}}, {"molecules_per_nm²": 2.61, "area_per_molecule_Å²": 38.3, "molecules_in_the_cell": 1, "k_points": "3×3", "energy_of_the_equation_per_molecule_eV": {"rev-vdW-DF2": -1.27, "r²SCAN+rVV10": -1.45, "optB88-vdW": -1.58, "BEEF-vdW": -0.94}, "energy_per_area_in_rev-vdW-DF2_eV_per_nm²": -3.3, "change_of_work_function_eV": {"rev-vdW-DF2": 0.15, "r²SCAN+rVV10": 0.22, "optB88-vdW": 0.16, "BEEF-vdW": 0.24}, "tilt_of_each_tail_degrees": [52], "thickness_Å": 7.0, "gauche_bonds_within_the_cell's_tails": 0, "each_molecule's_bonds_to_the_face_Å": ["S–Ti 2.40"], "packings_relaxed_with_the_potential": 201, "DFT's_other_packings_above_it_eV_per_molecule": [0.0, 0.04, 0.08]}, {"molecules_per_nm²": 2.09, "area_per_molecule_Å²": 47.8, "molecules_in_the_cell": 2, "k_points": "2×2", "energy_of_the_equation_per_molecule_eV": {"rev-vdW-DF2": -1.37, "r²SCAN+rVV10": -1.57, "optB88-vdW": -1.68, "BEEF-vdW": -1.01}, "energy_per_area_in_rev-vdW-DF2_eV_per_nm²": -2.9, "change_of_work_function_eV": {"rev-vdW-DF2": 0.11, "r²SCAN+rVV10": 0.16, "optB88-vdW": 0.11, "BEEF-vdW": 0.18}, "tilt_of_each_tail_degrees": [63, 61], "thickness_Å": 6.3, "gauche_bonds_within_the_cell's_tails": 0, "each_molecule's_bonds_to_the_face_Å": ["S–Ti 2.41", "S–Ti 2.35"], "packings_relaxed_with_the_potential": 442, "DFT's_other_packings_above_it_eV_per_molecule": [0.09, 0.1]}], "between_the_densities": {"molecules_per_nm²_with_the_lowest_energy_per_molecule": {"rev-vdW-DF2": 2.09, "r²SCAN+rVV10": 2.09, "optB88-vdW": 2.09, "BEEF-vdW": 2.09}, "one_density_is_within_0.05_eV_of_the_lowest_in_every_method": true, "energy_of_each_added_molecule_eV": {"from 2.09 to 2.61 per nm²": {"rev-vdW-DF2": -0.9, "r²SCAN+rVV10": -0.9, "optB88-vdW": -1.2, "BEEF-vdW": -0.6}, "from 2.61 to 3.49 per nm²": {"rev-vdW-DF2": -1.4, "r²SCAN+rVV10": -1.6, "optB88-vdW": -1.8, "BEEF-vdW": -1.2}}, "note": "An added molecule's energy is a small difference between two layers, which magnifies their errors several times."}, "structure_of_one_layer": {"molecules_per_nm²": 3.49, "cell_Å": [[7.142, 5.23, 0.0], [-3.83, 5.23, 0.0], [0.0, 0.0, 36.0]], "atoms_Å": ["O 3.42 10.30 1.39 held", "H -3.14 5.73 1.00 held", "O -1.92 2.62 2.00 held", "H 4.75 8.48 1.43 held", "Ti 0.00 0.00 3.27 held", "Ti -0.72 3.49 3.27 held", "O 0.44 1.90 3.27 held", "O -1.89 5.08 3.27 held", "O -1.92 2.62 4.54 held", "O -3.78 5.22 5.32", "Ti -1.89 2.59 6.68", "Ti -2.64 6.07 6.64", "O -1.45 4.50 6.60", "O 0.05 2.45 6.55", "O -3.82 5.22 7.88", "O -1.86 2.56 8.56", "Ti -3.79 5.17 10.00", "Ti -0.61 3.49 9.90", "O 0.50 1.85 10.02", "O -1.86 5.06 9.93", "O -1.92 2.62 11.18", "O -1.35 6.81 1.39 held", "H -0.76 7.48 1.00 held", "O 0.47 4.36 2.00 held", "H -0.01 5.00 1.43 held", "Ti 2.38 1.74 3.27 held", "Ti 1.66 5.23 3.27 held", "O 2.82 3.64 3.27 held", "O 0.49 6.82 3.27 held", "O 0.47 4.36 4.54 held", "O -1.44 6.94 5.32", "Ti 0.49 4.34 6.61", "Ti -0.25 7.81 6.42", "O 0.92 6.24 6.59", "O 2.43 4.18 6.53", "O -1.43 6.99 7.90", "O 0.52 4.30 8.56", "Ti -1.41 6.94 9.76", "Ti 1.70 5.20 10.03", "O 2.89 3.59 10.03", "O 0.54 6.83 9.88", "O 0.46 4.37 11.11", "O 1.03 8.56 1.39 held", "H 1.62 9.22 1.00 held", "O 2.85 6.10 2.00 held", "H 2.37 6.74 1.43 held", "Ti 4.76 3.49 3.27 held", "Ti 4.04 6.97 3.27 held", "O 5.20 5.38 3.27 held", "O 2.87 8.56 3.27 held", "O 2.85 6.10 4.54 held", "O 0.97 8.70 5.30", "Ti 2.88 6.08 6.62", "Ti 2.20 9.60 6.52", "O 3.30 7.98 6.59", "O 4.81 5.93 6.53", "O 0.92 8.73 7.83", "O 2.91 6.03 8.55", "Ti 0.96 8.69 9.60", "Ti 4.02 6.88 9.91", "O 5.24 5.32 9.98", "O 2.86 8.51 9.88", "O 2.88 6.10 11.12", "S -0.95 6.91 12.49", "C -2.29 7.83 13.31", "C -2.47 7.38 14.76", "C -3.37 8.33 15.50", "F -4.52 8.60 14.77", "F -2.75 9.55 15.70", "C -3.89 7.83 16.89", "F -4.59 8.84 17.48", "F -4.76 6.79 16.65", "C -2.80 7.32 17.88", "F -1.77 8.22 17.92", "F -2.31 6.13 17.41", "C -3.29 7.08 19.34", "F -2.30 6.46 20.03", "F -3.57 8.25 19.95", "F -4.39 6.29 19.36", "H -1.99 8.89 13.24", "H -3.22 7.70 12.74", "H -1.51 7.34 15.29", "H -2.91 6.37 14.78", "S 0.06 -0.31 12.40", "C -1.51 -1.16 12.80", "C -1.85 -1.15 14.29", "C -0.94 -2.00 15.15", "F 0.26 -1.37 15.40", "F -0.65 -3.20 14.52", "C -1.59 -2.35 16.53", "F -2.06 -1.18 17.08", "F -2.67 -3.17 16.28", "C -0.68 -3.04 17.59", "F 0.23 -2.14 18.04", "F -0.02 -4.09 17.01", "C -1.43 -3.61 18.84", "F -0.51 -4.06 19.72", "F -2.16 -2.64 19.44", "F -2.25 -4.63 18.50", "H -2.31 -0.61 12.28", "H -1.46 -2.20 12.43", "H -2.88 -1.54 14.40", "H -1.85 -0.12 14.70", "H -1.35 5.66 12.85", "H -2.40 3.23 11.82"]}, "run_times": ["rev-vdW-DF2 relaxation of a molecule in VASP, with the learned potential PET-MAD-S choosing the steps (21 atoms): 427 s on 32 vCPUs (AMD EPYC).", "single points of a molecule in VASP, in rev-vdW-DF2, optB88-vdW, BEEF-vdW (21 atoms): 1,040 s on 32 vCPUs (AMD EPYC).", "single points of a molecule in VASP, in r²SCAN+rVV10 (21 atoms): 209 s on 32 vCPUs (AMD EPYC).", "search over packings with the learned potential PET-MAD-S and D3, 12 runs (81 to 147 atoms): 473 to 1,478 s each on 32 vCPUs (AMD EPYC, Intel Xeon).", "rev-vdW-DF2 relaxation in VASP, with the learned potential PET-MAD-S choosing the steps, 16 runs (63 to 147 atoms): 284 to 2,146 s each on 32 vCPUs (AMD EPYC, Intel Xeon).", "single points in VASP, in rev-vdW-DF2, optB88-vdW, BEEF-vdW, 5 runs (63 to 147 atoms): 343 to 1,635 s each on 32 vCPUs (AMD EPYC, Intel Xeon).", "single points in VASP, in r²SCAN+rVV10, 6 runs (42 to 147 atoms): 593 to 3,372 s each on 32 vCPUs (AMD EPYC, Intel Xeon).", "single points in VASP, in rev-vdW-DF2, with spin, 3 runs (63 to 147 atoms): 502 to 1,136 s each on 32 vCPUs (AMD EPYC, Intel Xeon).", "search over packings with the learned potential PET-MAD-S and D3, 6 runs (51 to 63 atoms): 196 to 328 s each on 16 vCPUs (AMD EPYC, Intel Xeon).", "rev-vdW-DF2 relaxation in VASP, with the learned potential PET-MAD-S choosing the steps, 3 runs (42 atoms): 672 to 1,037 s each on 16 vCPUs (AMD EPYC, Intel Xeon).", "single points in VASP, in rev-vdW-DF2, optB88-vdW, BEEF-vdW (42 atoms): 516 s on 16 vCPUs (AMD EPYC)."]}